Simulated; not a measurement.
{"formula": "Fr2NaCuF6", "space_group": "Fm-3m", "property": "refractive index and optical absorption", "method": {"name": "r²SCAN by independent particles, moved to HSE06's gap, without excitons, local fields, phonons or spin–orbit coupling", "program": "dft", "known_error": "We have no test on magnets, and in our tests on 54 other crystals with direct gaps over 1.2 eV, it missed the refractive index measured below the gap by 3% on average."}, "notes": ["In a magnet one shift for all transitions is crude, and those within an ion's own shell, which colour many such crystals, are missing. Its magnetic order, with its orbitals, has less symmetry than the given structure, and so adds to any difference between polarisations. Domains, or warmth, would average that part out.", "Spin–orbit coupling, which is left out, narrows the band gap by an estimated 0.44 eV, and may move the onsets by as much.", "The onsets share the error of HSE06's gap. In our tests on 44 magnetic insulators of 3d metals, HSE06 missed the measured gap, mostly an edge of absorption, by 0.7 eV on average, and was usually too wide.", "The remaining notes are on the crystal's structure and ground state.", "Nearly all the compounds of Fr from which the hull is built are copies of like elements' compounds, so a missing competing phase is likelier than usual.", "With spin–orbit coupling a gap in r²SCAN is usually too narrow, so it needn't be nearer the real one than the gap without.", "r²SCAN can choose the wrong magnetic order, or give one to a crystal that really has none."], "caution": "Some of these results are doubtful; see the notes after them.", "values": {"refractive_index_at_long_wavelengths": 1.63, "electronic_permittivity": 2.65, "refractive_index_at_589_nm": 1.66, "abbe_number": 28, "onset_of_direct_absorption_at_1_per_μm_eV": 3.87, "onset_above_band_gap_eV": 0.14, "onset_of_direct_absorption_at_10_per_μm_eV": 4.11, "direct_absorption_at_589_nm_per_μm": 0, "efficiency_of_an_ideal_solar_cell_0.5_μm_thick_by_direct_absorption_percent": 0.2}, "structure": {"cell": {"a": 8.812}, "sites": [["Fr", "8c", 0.25, 0.25, 0.25], ["Na", "4a", 0, 0, 0], ["Cu", "4b", 0.5, 0.5, 0.5], ["F", "24e", 0.282, 0, 0]], "relaxed_in": "r²SCAN", "starting_structure": "a guess, made by putting other elements into another crystal's structure, with its cell estimated from like compounds, by learned potentials and a fit to DFT's volumes"}, "ground_state": {"method": "r²SCAN", "program": "dft", "energy_above_hull_meV_per_atom": 0, "magnetic_order": "antiferromagnetic"}, "notes_on_the_results": {"notes": ["Every transition is moved up by 1.65 eV, which makes the least direct gap 3.80 eV, as in HSE06. The band gap in HSE06 is 3.73 eV, and without phonons nothing is absorbed between the two.", "The transition across r²SCAN's least direct gap is weak: its Kane energy 2|p|²/m is 0.02 eV, as a mean over polarisations. The first transition at that point whose mean Kane energy is 1 eV or more lies 2.16 eV higher.", "The polarisations' onsets lie close together: their spread, from where one reaches 1 per μm to where all do, is 0.07 eV.", "Up to 11 eV, the mean ε₂, smoothed by 0.1 eV, has peaks of 0.95 at 4.2 eV, 1.1 at 4.9 eV and 5.8 at 5.9 eV.", "The order of its spins splits polarisations that the given structure makes alike, so the spread of the onsets is unsure, and the birefringence may owe something to that order.", "The remaining notes are on the crystal's structure and ground state.", "Without a U, the gap in r²SCAN of a compound with moments on an open d shell can be several times too narrow."]}, "run_times": {"this_property": ["HSE06 single point with band energies (20 atoms, 18 k-points, bands at 4 k-points, spin-polarised): 19 s on 32 vCPUs (Intel Xeon).", "r²SCAN single point with independent-particle optics, 2 runs (20 atoms, 108 k-points, spin-polarised): 12 s (1 k-point for the optics, 31 empty bands) and 4.5 min (69 empty bands, k·p interpolation between the k-points) on 16 vCPUs (AMD EPYC).", "Together these used 86 vCPU-minutes."]}}